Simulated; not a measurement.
{"formula": "Sr3Rh7P2", "space_group": "R-3m", "property": "Bader charges", "method": {"name": "r²SCAN, with Bader's analysis of the density", "program": "our DFT code", "known_error": "In our tests on over 100 crystals, our DFT code's and VASP's mean charges of an element differed by 0.01 e in the median, and by about 0.3 e at most, in perchlorates, where our DFT code's match a calculation with all the electrons."}, "notes": ["Sites are numbered by element in the order of the structure's list, and are given only where an element's atoms differ by 0.05 e or more.", "A Bader charge is not an oxidation state: in a salt it's usually smaller, and in an alloy it also counts how the atoms share the space.", "Our own script averages the atoms' charges, and gives any maximum of the density on a bond between two like atoms of a non-metal or metalloid to those atoms.", "Electrons between the atoms, as in an electride, count as an atom's unless the density has a maximum there."], "values": {"mean_charges_e": {"Sr": 1.33, "Rh": -0.58, "P": 0.02}, "charges_of_unlike_sites_e": {"Sr1": 1.37, "Sr2": 1.31, "Rh1": -0.71, "Rh2": -0.55}, "mean_basin_volumes_Å3": {"Sr": 17.6, "Rh": 20.1, "P": 12.2}}, "structure": {"cell": {"a": 5.677, "c": 23.392}, "sites": [["Sr", "3a", 0, 0, 0], ["Sr", "6c", 0, 0, 0.1429], ["Rh", "3b", 0, 0, 0.5], ["Rh", "18h", 0.1606, 0.8394, 0.4018], ["P", "6c", 0, 0, 0.3299]], "relaxed_in": "r²SCAN", "starting_structure": "a guess, made by putting other elements into another crystal's structure, and relaxing or resizing it with learned potentials"}, "ground_state": {"method": "r²SCAN", "program": "our DFT code", "energy_above_hull_meV_per_atom": 0, "magnetic_order": "none"}, "run_times": {"this_property": ["Our DFT code, r²SCAN single point with Bader charges (12 atoms, 500 k-points): 36 s on 4 vCPUs (AMD EPYC)."]}}